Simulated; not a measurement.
{"material": "Pnnm FeP₂(001) on Pbca ZnAs(001)", "family": "junctions of semiconductors and insulators", "design": {"substrate": "ZnAs", "film": "FeP2", "fit": 1}, "method": "One abrupt interface between two stoichiometric slabs in vacuum, at 0 K, with the film strained to the substrate. Indices are on the axes of each space group's standard setting. Each crystal was relaxed beforehand in r²SCAN+rVV10 in VASP. The learned potential PET-MAD ranked its faces and endings, and with D3 chose the arrangement, and but for magnetic metals and some other magnets set the film's thinning and inner displacements and each slab's far face, which DFT holds as they are. r²SCAN+rVV10 in our DFT code (PAW, 480 eV, dipole correction) relaxed up to 6 Å on each side of the interface, and the same atoms of each slab alone, for up to three pairs of endings. The values are those of the pair with the highest work of separation less the cost of its two cuts, which is the potential's less what the bare slabs gain in DFT. Band edges are those of the unstrained bulk crystals in HSE06, plus any spin–orbit shift, lined up by the atoms' potentials in each slab's middle, and followed to the interface along any field there. The spin–orbit shifts of ZnAs are from r²SCAN in VASP.", "check_against_measurements": {"summary": "The valence offsets were compared with published measurements on 103 pairs, whatever face was measured, and the conduction offsets on 40, many of them derived from measured gaps. They were 0.91 and 0.93 eV off (root mean square). Half of the valence offsets were within 0.38 eV, but 19 missed by over 1 eV, and the worst by 3.9 eV. Sorted afterwards, those with a face that is said to be made neutral by a partly filled plane, or with a warning of a field, did no better than predicting no change, and those with a gap of over 6 eV were about 1.2 eV off. The work and the dipole are unchecked. About a fifth of the library was added after this comparison: most of its magnets, ordered alloys and semimetals, every crystal of over 24 atoms, and those with Pr, Nd or a noble gas.", "properties": {"valence offset": {"bar": "missed, with a mean error in a change of 0.92 eV, against a bar of 0.35 and 1.76 for predicting no change", "least_change_taken_as_resolved": "0.95 eV"}, "conduction offset": {"bar": "missed, with a mean error in a change of 0.70 eV, against a bar of 0.35 and 1.42 for predicting no change", "least_change_taken_as_resolved": "0.95 eV"}}}, "warnings": ["Nothing tests how far the two crystals would react in time, or whether this interface could be grown. Other faces, endings or oxygen contents can give very different values."], "caution": "Some of these results are doubtful; see the notes after them.", "substrate": {"formula": "ZnAs", "space_group": "Pbca", "lattice_lengths_A": [5.661, 7.215, 7.531], "face": "(001)", "cells_in_the_ending": 1, "outer_planes_before_relaxing": "Zn₂As₂, Zn₂As₂ at 1.9 Å", "on_the_relaxed_bare_face": "each element's outermost atom lies at a depth of 0.0 Å for As and 0.6 Å for Zn", "hse06_gap_eV": 0.91, "r2scan_rvv10_gap_without_spin_orbit_coupling_eV": 0.78, "spin_orbit_coupling_included": true, "bare_ionisation_energy_eV": 4.85, "bare_electron_affinity_eV": 3.94}, "film": {"formula": "FeP2", "space_group": "Pnnm", "lattice_lengths_A": [4.918, 5.621, 2.711], "face": "(001)", "cells_in_the_ending": 1, "outer_planes_before_relaxing": "FeP₂, FeP₂ at 1.4 Å, FeP₂ at 2.7 Å", "on_the_relaxed_bare_face": "each element's outermost atom lies at a depth of 0.0 Å for P and 0.0 Å for Fe", "note": "The lattice lengths are the unstrained crystal's, and the bare levels the strained film's.", "hse06_gap_eV": 1.53, "r2scan_rvv10_gap_without_spin_orbit_coupling_eV": 0.68, "spin_orbit_coupling_included": false, "bare_ionisation_energy_eV": 5.73, "bare_electron_affinity_eV": 4.19}, "fit": "3 cells of FeP₂(001) on 2 of ZnAs(001), with [010] along [100], in 81.7 Å² and 249 atoms; the film is strained by +0.7% and −2.2% in the plane and +1.1% along its normal", "values": {"valence_offset_eV": -0.48, "conduction_offset_eV": 0.15, "work_of_separation_J_per_m2": 1.63, "shortest_distance_across_A": 2.29, "interface_dipole_eV": 0.4, "alignment": "between types I and II, as the two conduction edges are nearly level"}, "standard_errors": {}, "definitions": {"valence_offset_eV": "The film's valence edge less the substrate's.", "conduction_offset_eV": "The film's conduction edge less the substrate's.", "work_of_separation_J_per_m2": "The energy to part the interface into two relaxed slabs, with the film still strained.", "shortest_distance_across_A": "The shortest distance between an atom of the substrate and one of the film.", "interface_dipole_eV": "How far joining raises the film's levels against the substrate's, from where a common vacuum level puts them."}, "search": ["the learned potential PET-MAD, with D3's dispersion, relaxed 32 placings, and has a work of separation of 1.61 J/m² for this one", "ZnAs ends, before relaxing and in one cell of its face, in Zn₂As₂, Zn₂As₂ at 1.9 Å", "FeP₂ ends, before relaxing and in one cell of its face, in FeP₂, FeP₂ at 1.4 Å, FeP₂ at 2.7 Å"], "other_endings": [], "bonding": "shortest distance across 2.29 Å (Fe–As, the film's atom first); contacts within 1.17 times their covalent radii and 0.7 Å of both atoms' shortest: Fe–As 3.7 per nm² at 2.29–2.45 Å, P–Zn 4.9 per nm² at 2.30–2.52 Å, P–As 1.2 per nm² at 2.46 Å, Fe–Zn 3.7 per nm² at 2.46–2.79 Å", "structure": {"cell_A": [[5.661, 0.0, 0.0], [0.0, 14.43, 0.0], [0.0, 0.0, 57.6]], "symbols": "Zn Zn As As As As Zn Zn Zn Zn As As As As Zn Zn Zn Zn As As As As Zn Zn Zn Zn As As As As Zn Zn Zn Zn As As As As Zn Zn Zn Zn As As As As Zn Zn Zn Zn As As As As Zn Zn Zn Zn As As As As Zn Zn Zn Zn As As As As Zn Zn Zn Zn As As As As Zn Zn Zn Zn As As As As Zn Zn Zn Zn As As As As Zn Zn Fe P P Fe P P Fe P P Fe P P Fe P P Fe P P Fe P P Fe P P Fe P P Fe P P Fe P P Fe P P Fe P P Fe P P Fe P P Fe P P Fe P P Fe P P Fe P P Fe P P Fe P P Fe P P Fe P P Fe P P Fe P P Fe P P Fe P P Fe P P Fe P P Fe P P Fe P P Fe P P Fe P P Fe P P Fe P P Fe P P Fe P P Fe P P Fe P P Fe P P Fe P P Fe P P Fe P P Fe P P Fe P P Fe P P Fe P P Fe P P Fe P P Fe P P Fe P P", "substrate_atoms": 96, "positions_from_the_learned_potential_A": [[2.89, 6.19, 7.22], [5.59, 2.58, 7.23], [3.6, 4.0, 6.67], [4.89, 0.39, 6.68], [2.08, 3.06, 8.34], [0.74, 6.67, 8.34], [3.31, 1.01, 8.64], [5.17, 4.62, 8.64], [0.28, 0.87, 10.31], [2.55, 4.47, 10.32], [4.86, 3.09, 10.58], [3.63, 6.69, 10.58], [0.78, 4.14, 12.09], [2.05, 0.53, 12.09], [5.44, 6.38, 12.33], [3.05, 2.77, 12.33], [2.61, 6.38, 14.09], [0.22, 2.77, 14.09], [3.61, 4.14, 14.33], [4.88, 0.53, 14.33], [2.05, 3.07, 15.86], [0.78, 6.68, 15.86], [3.05, 0.84, 16.1], [5.44, 4.44, 16.1], [0.22, 0.84, 17.85], [2.61, 4.44, 17.85], [4.88, 3.07, 18.09], [3.61, 6.68, 18.09], [0.78, 4.14, 19.62], [2.05, 0.53, 19.62], [5.44, 6.38, 19.86], [3.05, 2.77, 19.86], [2.61, 6.38, 21.62], [0.22, 2.77, 21.62], [3.61, 4.14, 21.86], [4.88, 0.53, 21.86], [2.04, 3.06, 23.37], [0.78, 6.66, 23.35], [3.02, 0.82, 23.64], [5.44, 4.42, 23.67], [0.12, 0.81, 25.42], [2.78, 4.51, 25.2], [4.85, 3.07, 25.77], [3.55, 6.76, 25.49], [0.83, 4.42, 26.97], [1.89, 0.52, 27.05], [5.42, 6.65, 27.03], [2.83, 2.84, 27.27], [2.89, 13.41, 7.22], [5.59, 9.8, 7.23], [3.6, 11.21, 6.67], [4.89, 7.61, 6.68], [2.08, 10.28, 8.34], [0.74, 13.88, 8.34], [3.31, 8.22, 8.64], [5.17, 11.83, 8.64], [0.28, 8.08, 10.31], [2.55, 11.69, 10.32], [4.86, 10.3, 10.58], [3.63, 13.91, 10.58], [0.78, 11.36, 12.09], [2.05, 7.75, 12.09], [5.44, 13.59, 12.33], [3.05, 9.99, 12.33], [2.61, 13.59, 14.09], [0.22, 9.99, 14.09], [3.61, 11.36, 14.33], [4.88, 7.75, 14.33], [2.05, 10.29, 15.86], [0.78, 13.9, 15.86], [3.05, 8.05, 16.1], [5.44, 11.66, 16.1], [0.22, 8.05, 17.85], [2.61, 11.66, 17.85], [4.88, 10.29, 18.09], [3.61, 13.9, 18.09], [0.78, 11.36, 19.62], [2.05, 7.75, 19.62], [5.44, 13.59, 19.86], [3.05, 9.99, 19.86], [2.61, 13.59, 21.62], [0.22, 9.99, 21.62], [3.61, 11.36, 21.86], [4.88, 7.75, 21.86], [2.05, 10.32, 23.38], [0.77, 13.91, 23.4], [3.04, 8.13, 23.56], [5.45, 11.66, 23.66], [0.39, 8.17, 25.22], [2.85, 11.71, 25.23], [5.13, 10.32, 25.79], [3.67, 13.93, 25.7], [1.2, 11.6, 27.07], [2.08, 7.63, 27.24], [5.14, 13.31, 27.65], [3.21, 9.83, 27.29], [2.16, 10.91, 50.89], [0.13, 0.52, 50.93], [4.19, 11.69, 50.93], [4.99, 13.32, 49.65], [1.4, 12.5, 49.68], [2.9, 14.14, 49.68], [2.15, 10.91, 48.24], [0.08, 0.48, 48.27], [4.23, 11.73, 48.27], [4.98, 13.32, 46.91], [1.41, 12.5, 46.91], [2.9, 14.14, 46.91], [2.15, 10.92, 45.55], [0.07, 0.48, 45.55], [4.24, 11.73, 45.55], [4.98, 13.32, 44.18], [1.41, 12.5, 44.18], [2.89, 14.14, 44.18], [2.15, 10.92, 42.81], [0.07, 0.48, 42.81], [4.24, 11.73, 42.81], [4.98, 13.32, 41.44], [1.41, 12.5, 41.44], [2.89, 14.14, 41.44], [2.15, 10.92, 40.07], [0.07, 0.48, 40.07], [4.24, 11.73, 40.07], [4.98, 13.32, 38.7], [1.41, 12.5, 38.7], [2.89, 14.14, 38.7], [2.15, 10.92, 37.33], [0.07, 0.48, 37.33], [4.24, 11.73, 37.33], [4.98, 13.32, 35.96], [1.41, 12.5, 35.96], [2.89, 14.14, 35.96], [2.15, 10.92, 34.59], [0.07, 0.48, 34.59], [4.24, 11.73, 34.59], [4.98, 13.32, 33.23], [1.41, 12.5, 33.21], [2.89, 14.14, 33.21], [2.15, 10.91, 31.88], [0.07, 0.47, 31.85], [4.22, 11.75, 31.85], [4.97, 13.32, 30.48], [1.4, 12.51, 30.43], [2.89, 14.15, 30.42], [2.02, 10.88, 29.18], [0.08, 0.59, 29.18], [4.11, 11.66, 29.1], [2.16, 1.29, 50.89], [0.13, 5.33, 50.93], [4.19, 2.07, 50.93], [4.99, 3.7, 49.65], [1.4, 2.88, 49.68], [2.9, 4.52, 49.68], [2.15, 1.29, 48.24], [0.08, 5.29, 48.27], [4.23, 2.11, 48.27], [4.98, 3.7, 46.91], [1.41, 2.88, 46.91], [2.9, 4.52, 46.91], [2.15, 1.3, 45.55], [0.07, 5.29, 45.55], [4.24, 2.11, 45.55], [4.98, 3.7, 44.18], [1.41, 2.88, 44.18], [2.89, 4.52, 44.18], [2.15, 1.3, 42.81], [0.07, 5.29, 42.81], [4.24, 2.11, 42.81], [4.98, 3.7, 41.44], [1.41, 2.88, 41.44], [2.89, 4.52, 41.44], [2.15, 1.3, 40.07], [0.07, 5.29, 40.07], [4.24, 2.11, 40.07], [4.98, 3.7, 38.7], [1.41, 2.88, 38.7], [2.89, 4.52, 38.7], [2.15, 1.3, 37.33], [0.07, 5.29, 37.33], [4.24, 2.11, 37.33], [4.98, 3.7, 35.96], [1.41, 2.88, 35.96], [2.89, 4.52, 35.96], [2.15, 1.3, 34.59], [0.07, 5.29, 34.59], [4.24, 2.11, 34.59], [4.99, 3.69, 33.25], [1.41, 2.87, 33.22], [2.9, 4.51, 33.23], [2.16, 1.29, 31.89], [0.09, 5.29, 31.92], [4.25, 2.12, 31.88], [5.02, 3.72, 30.55], [1.44, 2.9, 30.47], [2.94, 4.56, 30.46], [2.18, 1.32, 29.19], [0.25, 5.19, 29.18], [4.2, 2.15, 29.26], [2.16, 6.1, 50.89], [0.13, 10.14, 50.93], [4.19, 6.88, 50.93], [4.99, 8.51, 49.65], [1.4, 7.69, 49.68], [2.9, 9.33, 49.68], [2.15, 6.1, 48.24], [0.08, 10.1, 48.27], [4.23, 6.92, 48.27], [4.98, 8.51, 46.91], [1.41, 7.69, 46.91], [2.9, 9.33, 46.91], [2.15, 6.11, 45.55], [0.07, 10.1, 45.55], [4.24, 6.92, 45.55], [4.98, 8.51, 44.18], [1.41, 7.69, 44.18], [2.89, 9.33, 44.18], [2.15, 6.11, 42.81], [0.07, 10.1, 42.81], [4.24, 6.92, 42.81], [4.98, 8.51, 41.44], [1.41, 7.69, 41.44], [2.89, 9.33, 41.44], [2.15, 6.11, 40.07], [0.07, 10.1, 40.07], [4.24, 6.92, 40.07], [4.98, 8.51, 38.7], [1.41, 7.69, 38.7], [2.89, 9.33, 38.7], [2.15, 6.11, 37.33], [0.07, 10.1, 37.33], [4.24, 6.92, 37.33], [4.98, 8.51, 35.96], [1.41, 7.69, 35.96], [2.89, 9.33, 35.96], [2.15, 6.11, 34.59], [0.07, 10.1, 34.59], [4.24, 6.92, 34.59], [4.98, 8.52, 33.24], [1.41, 7.69, 33.23], [2.9, 9.33, 33.21], [2.17, 6.1, 31.92], [0.05, 10.1, 31.88], [4.23, 6.91, 31.9], [4.98, 8.45, 30.53], [1.41, 7.66, 30.48], [2.89, 9.31, 30.43], [2.22, 6.17, 29.19], [0.03, 10.12, 29.39], [4.34, 6.85, 29.1]], "relaxed_positions_A": [[2.89, 6.19, 7.22], [5.59, 2.58, 7.23], [3.6, 4.0, 6.67], [4.89, 0.39, 6.68], [2.08, 3.06, 8.34], [0.74, 6.67, 8.34], [3.31, 1.01, 8.64], [5.17, 4.62, 8.64], [0.28, 0.87, 10.31], [2.55, 4.47, 10.32], [4.86, 3.09, 10.58], [3.63, 6.69, 10.58], [0.78, 4.14, 12.09], [2.05, 0.53, 12.09], [5.44, 6.38, 12.33], [3.05, 2.77, 12.33], [2.61, 6.38, 14.09], [0.22, 2.77, 14.09], [3.61, 4.14, 14.33], [4.88, 0.53, 14.33], [2.05, 3.07, 15.86], [0.78, 6.68, 15.86], [3.05, 0.84, 16.1], [5.44, 4.44, 16.1], [0.22, 0.84, 17.85], [2.61, 4.44, 17.85], [4.88, 3.07, 18.09], [3.61, 6.68, 18.09], [0.78, 4.14, 19.62], [2.05, 0.53, 19.62], [5.44, 6.38, 19.86], [3.05, 2.77, 19.86], [2.61, 6.38, 21.62], [0.22, 2.77, 21.62], [3.61, 4.14, 21.86], [4.88, 0.53, 21.86], [2.04, 3.04, 23.37], [0.77, 6.62, 23.33], [3.03, 0.81, 23.63], [5.41, 4.38, 23.72], [0.14, 0.78, 25.46], [2.73, 4.49, 25.22], [4.85, 3.05, 25.83], [3.52, 6.75, 25.46], [0.79, 4.49, 26.98], [1.9, 0.42, 27.11], [5.38, 6.79, 26.99], [2.78, 2.89, 27.38], [2.89, 13.41, 7.22], [5.59, 9.8, 7.23], [3.6, 11.21, 6.67], [4.89, 7.61, 6.68], [2.08, 10.28, 8.34], [0.74, 13.88, 8.34], [3.31, 8.22, 8.64], [5.17, 11.83, 8.64], [0.28, 8.08, 10.31], [2.55, 11.69, 10.32], [4.86, 10.3, 10.58], [3.63, 13.91, 10.58], [0.78, 11.36, 12.09], [2.05, 7.75, 12.09], [5.44, 13.59, 12.33], [3.05, 9.99, 12.33], [2.61, 13.59, 14.09], [0.22, 9.99, 14.09], [3.61, 11.36, 14.33], [4.88, 7.75, 14.33], [2.05, 10.29, 15.86], [0.78, 13.9, 15.86], [3.05, 8.05, 16.1], [5.44, 11.66, 16.1], [0.22, 8.05, 17.85], [2.61, 11.66, 17.85], [4.88, 10.29, 18.09], [3.61, 13.9, 18.09], [0.78, 11.36, 19.62], [2.05, 7.75, 19.62], [5.44, 13.59, 19.86], [3.05, 9.99, 19.86], [2.61, 13.59, 21.62], [0.22, 9.99, 21.62], [3.61, 11.36, 21.86], [4.88, 7.75, 21.86], [2.04, 10.32, 23.39], [0.78, 13.91, 23.4], [3.03, 8.12, 23.55], [5.44, 11.67, 23.67], [0.51, 8.22, 25.15], [2.9, 11.66, 25.28], [5.14, 10.3, 25.79], [3.68, 13.94, 25.68], [1.23, 11.59, 27.09], [2.07, 7.6, 27.24], [5.11, 13.31, 27.69], [3.29, 9.74, 27.4], [2.16, 10.9, 50.93], [0.12, 0.5, 50.97], [4.18, 11.68, 50.97], [4.98, 13.31, 49.7], [1.4, 12.48, 49.73], [2.9, 14.13, 49.73], [2.15, 10.9, 48.29], [0.08, 0.46, 48.31], [4.23, 11.72, 48.31], [4.98, 13.31, 46.95], [1.41, 12.49, 46.96], [2.89, 14.12, 46.96], [2.15, 10.9, 45.6], [0.07, 0.47, 45.6], [4.24, 11.72, 45.6], [4.98, 13.31, 44.23], [1.4, 12.49, 44.23], [2.89, 14.12, 44.23], [2.15, 10.9, 42.86], [0.07, 0.47, 42.86], [4.24, 11.72, 42.86], [4.98, 13.31, 41.49], [1.4, 12.49, 41.49], [2.89, 14.12, 41.49], [2.15, 10.9, 40.12], [0.07, 0.47, 40.12], [4.24, 11.72, 40.12], [4.98, 13.31, 38.75], [1.4, 12.49, 38.75], [2.89, 14.12, 38.75], [2.15, 10.9, 37.38], [0.07, 0.47, 37.37], [4.24, 11.72, 37.38], [4.98, 13.31, 36.0], [1.4, 12.49, 36.01], [2.89, 14.12, 36.01], [2.15, 10.9, 34.63], [0.07, 0.47, 34.63], [4.24, 11.72, 34.63], [4.98, 13.3, 33.26], [1.41, 12.48, 33.25], [2.89, 14.12, 33.26], [2.15, 10.9, 31.89], [0.07, 0.45, 31.91], [4.23, 11.73, 31.89], [4.96, 13.32, 30.48], [1.39, 12.5, 30.46], [2.89, 14.14, 30.46], [2.02, 10.88, 29.17], [0.07, 0.6, 29.17], [4.11, 11.66, 29.11], [2.16, 1.28, 50.93], [0.12, 5.31, 50.97], [4.18, 2.06, 50.97], [4.98, 3.69, 49.7], [1.4, 2.87, 49.73], [2.9, 4.51, 49.73], [2.15, 1.28, 48.29], [0.08, 5.27, 48.31], [4.23, 2.1, 48.31], [4.98, 3.69, 46.95], [1.41, 2.87, 46.96], [2.89, 4.5, 46.96], [2.15, 1.28, 45.6], [0.07, 5.28, 45.6], [4.24, 2.1, 45.6], [4.98, 3.69, 44.23], [1.4, 2.87, 44.23], [2.89, 4.51, 44.23], [2.15, 1.28, 42.86], [0.07, 5.28, 42.86], [4.24, 2.1, 42.86], [4.98, 3.69, 41.49], [1.4, 2.87, 41.49], [2.89, 4.51, 41.49], [2.15, 1.28, 40.12], [0.07, 5.28, 40.12], [4.24, 2.1, 40.12], [4.98, 3.69, 38.75], [1.4, 2.87, 38.75], [2.89, 4.51, 38.75], [2.15, 1.28, 37.38], [0.07, 5.28, 37.37], [4.24, 2.1, 37.38], [4.98, 3.69, 36.0], [1.4, 2.87, 36.01], [2.89, 4.51, 36.01], [2.15, 1.28, 34.63], [0.07, 5.28, 34.63], [4.24, 2.1, 34.63], [4.99, 3.68, 33.27], [1.41, 2.87, 33.27], [2.9, 4.51, 33.27], [2.15, 1.29, 31.91], [0.08, 5.28, 31.94], [4.23, 2.09, 31.94], [5.0, 3.69, 30.56], [1.43, 2.89, 30.49], [2.93, 4.55, 30.51], [2.16, 1.31, 29.2], [0.2, 5.22, 29.25], [4.19, 2.12, 29.32], [2.16, 6.09, 50.93], [0.12, 10.12, 50.97], [4.18, 6.87, 50.97], [4.98, 8.5, 49.7], [1.4, 7.68, 49.73], [2.9, 9.32, 49.73], [2.15, 6.09, 48.29], [0.08, 10.08, 48.31], [4.23, 6.91, 48.31], [4.98, 8.5, 46.95], [1.41, 7.68, 46.96], [2.89, 9.31, 46.96], [2.15, 6.09, 45.6], [0.07, 10.09, 45.6], [4.24, 6.91, 45.6], [4.98, 8.5, 44.23], [1.4, 7.68, 44.23], [2.89, 9.31, 44.23], [2.15, 6.09, 42.86], [0.07, 10.09, 42.86], [4.24, 6.91, 42.86], [4.98, 8.5, 41.49], [1.4, 7.68, 41.49], [2.89, 9.31, 41.49], [2.15, 6.09, 40.12], [0.07, 10.09, 40.12], [4.24, 6.91, 40.12], [4.98, 8.5, 38.75], [1.4, 7.68, 38.75], [2.89, 9.31, 38.75], [2.15, 6.09, 37.38], [0.07, 10.09, 37.37], [4.24, 6.91, 37.38], [4.98, 8.5, 36.0], [1.4, 7.68, 36.01], [2.89, 9.31, 36.01], [2.15, 6.09, 34.63], [0.07, 10.09, 34.63], [4.24, 6.91, 34.63], [4.99, 8.51, 33.26], [1.42, 7.68, 33.26], [2.9, 9.32, 33.26], [2.17, 6.09, 31.92], [0.08, 10.09, 31.92], [4.24, 6.91, 31.92], [4.98, 8.46, 30.54], [1.41, 7.65, 30.49], [2.88, 9.31, 30.45], [2.21, 6.14, 29.2], [0.02, 10.09, 29.37], [4.35, 6.84, 29.05]], "largest_force_eV_per_A": 0.069}, "notes_on_the_results": {"warnings": ["Alone, the slab of FeP₂ has states deep in its gap, as a face that isn't fully reconstructed does. Its bare levels, the dipole and the work may therefore be far from a real surface's, and so may the line-up where the crystals hardly bond.", "The joined cell has next to no gap in r²SCAN, so the offsets depend on how the states there are filled.", "The comparison with measurements had no search of the whole zone, and took every spin–orbit shift from r²SCAN, so it doesn't test how the edges of ZnAs and FeP₂ are found here."]}, "run_times": ["structure search with the learned potential PET-MAD and D3 (249 atoms): 517 s on 16 vCPUs (AMD EPYC).", "r²SCAN+rVV10 potentials and edges of a bulk crystal in our DFT code, 2 runs (6 to 16 atoms): 7 s each on 16 vCPUs (AMD EPYC).", "HSE06 band edges of a bulk crystal in our DFT code, 2 runs (6 to 16 atoms): 6 to 13 s each on 16 vCPUs (AMD EPYC).", "r²SCAN+rVV10 relaxation of a slab in our DFT code, 3 runs (96 to 249 atoms): 265 to 4,135 s each on 16 vCPUs (Intel Xeon).", "r²SCAN+rVV10 single point of a slab in our DFT code, 3 runs (96 to 249 atoms): 139 to 735 s each on 16 vCPUs (AMD EPYC, Intel Xeon).", "HSE06 band edges of ZnAs, at listed points and over the zone, in our DFT code (16 atoms): 15 s on 16 vCPUs (AMD EPYC).", "HSE06 band edges of FeP₂, at listed points and over the zone, in our DFT code (6 atoms): 11 s on 16 vCPUs (AMD EPYC)."]}